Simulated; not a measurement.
{"series": "Selective deposition: each precursor on a layer of ethanedithiol [1,2-ethanedithiol] on bare Ru(0001)", "what_changes": "the precursor", "about": "These values are gathered from the members' own records, and the series may have further members that aren't given here. A pair of members is compared in the methods that have both. The methods disagree on it if two put it in opposite orders, each by more than any stated margin, and it's otherwise too close to tell if one is within that margin. Signs are counted likewise. A percentage is null where the mean size is within the margin. Agreement between methods doesn't show that they're right.", "quantities": [{"quantity": "the whole precursor's adsorption energy on the full layer, in eV", "methods_and_checks": ["Plane-wave PAW DFT on slabs in the DFT code. Learned potentials proposed the structures, r²SCAN+rVV10 converged them, and any other method is a single point on those. Energies have no zero-point terms. Each member has the fastest of its searched reactions, by transition-state theory at 250 °C and 10 Pa, so the sort can change along the series. A product can fall back until its by-product leaves, or until a further step uses it up, which is assumed to take a second. An H atom that splits off an arriving molecule on a metal is assumed not to return. The layer is one packing in a small periodic cell, on an ideal slab, and a missing molecule repeats in every cell. A real layer has a range of gaps, and boundaries and dirt, and can spread aside to make room. A co-reactant can also change it, as by hydrolysing a silane's remaining ligands. So these numbers don't say whether a real film grows. No barrier in a layer has been checked against a measurement. Forty cases on layers were searched again, from another seed and with twice the effort. In r²SCAN+rVV10, 76 bound states moved by 0.06 eV on average (5% of the binding), and three were lower by 0.2 to 0.9 eV. 126 reactions' tops moved by 0.15 eV (13% of their mean distance from the gas's level): 12 were lower by 0.2 to 1.3 eV, and 14 higher by 0.2 to 1.0. So the fastest rate at 250 °C moved over a hundredfold on 17 of 75 faces. Both searches share their potentials and their rules for sites, and can miss the same path. These are calculated steps on ideal slabs, and no forecast of whether or where a film grows, even where the methods agree. A rule that we built on such steps called 22 of 50 published cases of selective deposition rightly (44%), where always saying “no selectivity” gets 25."], "members": [{"member": "Hf(NMe₂)₄ [tetrakis(dimethylamido)hafnium]", "r²SCAN+rVV10": -0.64, "rev-vdW-DF2": -0.56, "optB88-vdW": -1.03}, {"member": "Ru(EtCp)₂ [bis(ethylcyclopentadienyl)ruthenium]", "r²SCAN+rVV10": -0.79, "rev-vdW-DF2": -0.66, "optB88-vdW": -0.89}]}, {"quantity": "the energy of the fastest reaction's top on the full layer, from the reactants, in eV", "methods_and_checks": ["Plane-wave PAW DFT on slabs in the DFT code. Learned potentials proposed the structures, r²SCAN+rVV10 converged them, and any other method is a single point on those. Energies have no zero-point terms. Each member has the fastest of its searched reactions, by transition-state theory at 250 °C and 10 Pa, so the sort can change along the series. A product can fall back until its by-product leaves, or until a further step uses it up, which is assumed to take a second. An H atom that splits off an arriving molecule on a metal is assumed not to return. The layer is one packing in a small periodic cell, on an ideal slab, and a missing molecule repeats in every cell. A real layer has a range of gaps, and boundaries and dirt, and can spread aside to make room. A co-reactant can also change it, as by hydrolysing a silane's remaining ligands. So these numbers don't say whether a real film grows. No barrier in a layer has been checked against a measurement. Forty cases on layers were searched again, from another seed and with twice the effort. In r²SCAN+rVV10, 76 bound states moved by 0.06 eV on average (5% of the binding), and three were lower by 0.2 to 0.9 eV. 126 reactions' tops moved by 0.15 eV (13% of their mean distance from the gas's level): 12 were lower by 0.2 to 1.3 eV, and 14 higher by 0.2 to 1.0. So the fastest rate at 250 °C moved over a hundredfold on 17 of 75 faces. Both searches share their potentials and their rules for sites, and can miss the same path. These are calculated steps on ideal slabs, and no forecast of whether or where a film grows, even where the methods agree. A rule that we built on such steps called 22 of 50 published cases of selective deposition rightly (44%), where always saying “no selectivity” gets 25."], "members": [{"member": "Hf(NMe₂)₄ [tetrakis(dimethylamido)hafnium]", "note": "[C₂H₄S₂]H* + Hf(NMe₂)₄ → [C₂H₄S₂]Hf(NMe₂)₃* + HNMe₂, where the inhibitor's group is in square brackets.", "r²SCAN+rVV10": -0.34, "rev-vdW-DF2": -0.14, "optB88-vdW": -0.4}, {"member": "Ru(EtCp)₂ [bis(ethylcyclopentadienyl)ruthenium]", "note": "Ru(EtCp)₂ → C₁₄H₁₇Ru* + H*, by C–H scission. Somewhere on its path inhibitors have moved across the face, with no barrier calculated for that. Somewhere on its path other bonds changed too, or an inhibitor was pushed up.", "r²SCAN+rVV10": 0.48, "rev-vdW-DF2": 0.6, "optB88-vdW": 0.38}]}, {"quantity": "the whole precursor's adsorption energy on the layer with one molecule missing, in eV", "methods_and_checks": ["Plane-wave PAW DFT on slabs in the DFT code. Learned potentials proposed the structures, r²SCAN+rVV10 converged them, and any other method is a single point on those. Energies have no zero-point terms. Each member has the fastest of its searched reactions, by transition-state theory at 250 °C and 10 Pa, so the sort can change along the series. A product can fall back until its by-product leaves, or until a further step uses it up, which is assumed to take a second. An H atom that splits off an arriving molecule on a metal is assumed not to return. The layer is one packing in a small periodic cell, on an ideal slab, and a missing molecule repeats in every cell. A real layer has a range of gaps, and boundaries and dirt, and can spread aside to make room. A co-reactant can also change it, as by hydrolysing a silane's remaining ligands. So these numbers don't say whether a real film grows. No barrier in a layer has been checked against a measurement. Forty cases on layers were searched again, from another seed and with twice the effort. In r²SCAN+rVV10, 76 bound states moved by 0.06 eV on average (5% of the binding), and three were lower by 0.2 to 0.9 eV. 126 reactions' tops moved by 0.15 eV (13% of their mean distance from the gas's level): 12 were lower by 0.2 to 1.3 eV, and 14 higher by 0.2 to 1.0. So the fastest rate at 250 °C moved over a hundredfold on 17 of 75 faces. Both searches share their potentials and their rules for sites, and can miss the same path. These are calculated steps on ideal slabs, and no forecast of whether or where a film grows, even where the methods agree. A rule that we built on such steps called 22 of 50 published cases of selective deposition rightly (44%), where always saying “no selectivity” gets 25."], "members": [{"member": "Hf(NMe₂)₄ [tetrakis(dimethylamido)hafnium]", "r²SCAN+rVV10": -1.14, "rev-vdW-DF2": -0.96, "optB88-vdW": -1.28}, {"member": "Ru(EtCp)₂ [bis(ethylcyclopentadienyl)ruthenium]", "r²SCAN+rVV10": -1.24, "rev-vdW-DF2": -1.07, "optB88-vdW": -1.41}]}, {"quantity": "the energy of the fastest reaction's top on the layer with one molecule missing, from the reactants, in eV", "methods_and_checks": ["Plane-wave PAW DFT on slabs in the DFT code. Learned potentials proposed the structures, r²SCAN+rVV10 converged them, and any other method is a single point on those. Energies have no zero-point terms. Each member has the fastest of its searched reactions, by transition-state theory at 250 °C and 10 Pa, so the sort can change along the series. A product can fall back until its by-product leaves, or until a further step uses it up, which is assumed to take a second. An H atom that splits off an arriving molecule on a metal is assumed not to return. The layer is one packing in a small periodic cell, on an ideal slab, and a missing molecule repeats in every cell. A real layer has a range of gaps, and boundaries and dirt, and can spread aside to make room. A co-reactant can also change it, as by hydrolysing a silane's remaining ligands. So these numbers don't say whether a real film grows. No barrier in a layer has been checked against a measurement. Forty cases on layers were searched again, from another seed and with twice the effort. In r²SCAN+rVV10, 76 bound states moved by 0.06 eV on average (5% of the binding), and three were lower by 0.2 to 0.9 eV. 126 reactions' tops moved by 0.15 eV (13% of their mean distance from the gas's level): 12 were lower by 0.2 to 1.3 eV, and 14 higher by 0.2 to 1.0. So the fastest rate at 250 °C moved over a hundredfold on 17 of 75 faces. Both searches share their potentials and their rules for sites, and can miss the same path. These are calculated steps on ideal slabs, and no forecast of whether or where a film grows, even where the methods agree. A rule that we built on such steps called 22 of 50 published cases of selective deposition rightly (44%), where always saying “no selectivity” gets 25."], "members": [{"member": "Hf(NMe₂)₄ [tetrakis(dimethylamido)hafnium]", "note": "[C₂H₄S₂]H* + Hf(NMe₂)₄ → [C₂H₄S₂]Hf(NMe₂)₃* + HNMe₂, where the inhibitor's group is in square brackets.", "r²SCAN+rVV10": -0.81, "rev-vdW-DF2": -0.61, "optB88-vdW": -0.94}, {"member": "Ru(EtCp)₂ [bis(ethylcyclopentadienyl)ruthenium]", "note": "Ru(EtCp)₂ → C₁₄H₁₇Ru* + H*, by C–H scission.", "r²SCAN+rVV10": -0.65, "rev-vdW-DF2": -0.37, "optB88-vdW": -0.56}]}]}